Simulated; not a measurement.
{"formula": "CmCuZnP2", "space_group": "P3m1", "property": "Bader charges", "method": {"name": "r²SCAN, with Bader's analysis of the density", "program": "our DFT code", "known_error": "In our tests on over 100 crystals, our DFT code's and VASP's mean charges of an element differed by 0.01 e in the median, and by about 0.3 e at most, in perchlorates, where our DFT code's match a calculation with all the electrons."}, "notes": ["Sites are numbered by element in the order of the structure's list, and are given only where an element's atoms differ by 0.05 e or more.", "A Bader charge is not an oxidation state: in a salt it's usually smaller, and in an alloy it also counts how the atoms share the space.", "Our own script averages the atoms' charges, and gives any maximum of the density on a bond between two like atoms of a non-metal or metalloid to those atoms.", "Electrons between the atoms, as in an electride, count as an atom's unless the density has a maximum there.", "The values leave out spin–orbit coupling.", "The remaining notes are on the crystal's structure and ground state.", "Nearly all the compounds of Cm from which the hull is built are copies of like elements' compounds, so a missing competing phase is likelier than usual.", "r²SCAN can choose the wrong magnetic order in a metal."], "caution": "The crystal's structure or ground state is in some doubt; see the notes after the results.", "structure": {"cell": {"a": 3.982, "c": 6.606}, "sites": [["Cm", "1a", 0, 0, 0], ["Cu", "1b", "1/3", "2/3", 0.3475], ["Zn", "1c", "2/3", "1/3", 0.6094], ["P", "1b", "1/3", "2/3", 0.7253], ["P", "1c", "2/3", "1/3", 0.2467]], "relaxed_in": "r²SCAN", "starting_structure": "a guess, made by putting other elements into another crystal's structure, with its cell estimated from like compounds, by learned potentials and a fit to DFT's volumes"}, "values": {"mean_charges_e": {"Cm": 1.58, "Cu": 0.25, "Zn": 0.65, "P": -1.23}, "charges_of_unlike_sites_e": {"P1": -1.26, "P2": -1.21}, "mean_basin_volumes_Å3": {"Cm": 19.3, "Cu": 13.7, "Zn": 13.1, "P": 22.3}}, "ground_state": {"method": "r²SCAN", "program": "our DFT code", "energy_above_hull_meV_per_atom": 0, "magnetic_order": "ferromagnetic", "kind_of_order_is_decided_in_this_method": false}, "notes_on_the_results": {"notes": ["The remaining notes are on the crystal's structure and ground state.", "The magnetic order is undecided, since the lowest states are too close to rank with confidence.", "The gap depends on the order: in r²SCAN and on the same k-points, another state, with opposed spins and no net moment, has a gap of 0.25 eV."]}, "run_times": {"this_property": ["Our DFT code, r²SCAN single point with Bader charges (5 atoms, 1,536 k-points, spin-polarised): 3.1 min on 4 vCPUs (Intel Xeon)."]}}